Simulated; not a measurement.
{"film": "amorphous In–Ga–Zn oxide (In:Ga:Zn = 1:3:2)", "defect": "one added O", "series": "Added O atoms in amorphous In–Ga–Zn oxide (In:Ga:Zn = 1:3:2), from site to site", "method": "Plane-wave PAW DFT in our DFT code, at the one k-point (¼, ¼, ¼) and at the film's own fixed lattice. r²SCAN found the structures, with the middle of a smooth cutoff at 330 eV in the searches and then at 540 eV. HSE06, DD-PBE0 and HISS are single points at those structures, at 510 eV. DD-PBE0 has 1/ε∞ = 0.294 of exact exchange, by the film's calculated ε∞, and HISS is a double range-separated hybrid. An even number of electrons was relaxed without spin, and then tested for a lower magnetic state in r²SCAN, but in the hybrids only at a peroxide's saddles with a narrow gap. \"HSE06, relaxed\" is no single point, but has each structure converged again in HSE06. At each charge DFT relaxed starting structures about the site. Where a first round of those gave a form of the wanted sort, with an even number of electrons, a learned potential proposed more. The lowest form of that sort was taken, which needn't be the lowest in the cell. Where hops were searched, it then settled, step by step, into any lower minimum that it reaches with its charge kept, either over less than 0.2 eV or, if that minimum is no hop away, by a way no higher than its lowest hop. The film wasn't annealed about it. At −2 the added O is an oxide ion like the rest, and is taken to be the one that is left over when all O are matched to the perfect film's sites by the least movement. At 0 two O are bonded, as a peroxide. The first starts lay within about 3.5 Å of the chosen O, and were followed wherever they relaxed to. The charge −1, which has one hole within 4.2 Å of the added O, was searched from their forms. A single hole counts as trapped if two atoms have at least 0.45 of its spin in r²SCAN, by Hirshfeld's moments. r²SCAN tends to spread a hole, and to distort the film too little about it. It may find none where a hybrid would, and the hybrids' single points may bind one too weakly. That, or a missed form, would make the correlation energy U too low. So a hole was also relaxed in HSE06 directly, with the metals pushed back from one O near the defect, and the spin set there. It began from r²SCAN's lowest minimum, or from the form with no hole, and r²SCAN's starts may include its result. In \"HSE06, relaxed\", levels and comparisons between sites take the lower of the two forms, unless that hole went over 4.2 Å away. Where it's over 0.1 eV the lower, those comparisons leave out the other methods' values that involve this charge, as a film's means always do. They leave out those values in every method where HSE06's hole didn't stay at the defect, and r²SCAN's lies over 0.2 eV above one that spread or went elsewhere. A hop moves the defect by over 1.5 Å, or changes which anions are bonded to each other. It keeps its charge all the way, and in r²SCAN has a barrier back of at least 0.15 eV. Ways on which the charge leaves for a band weren't aimed at, and don't count. An oxide ion often moves by pushing on the next, so any O within 3 Å of it may make that move. But where the spare's own place moves no more than 1.5 Å, it's called a rearrangement, and isn't ranked among the ion's hops. A peroxide's paths were searched without spin, so a lower one on which its two holes part would be missed. A hop's barrier is r²SCAN's highest saddle over the start, with no zero-point energy or correction for images. Where it has several, those within 0.1 eV of that one were tested too, and some lower ones, as where its prefactor is large. So was every saddle at which a peroxide's bond is over 1.6 Å long, or shared with a third O, as the hybrids raise those. Its rate adds the waiting time over any of them that lengthens the wait by a quarter or more in some method. An untested one may still be the slowest. A rate is along that one way, and counts no time in any minimum but the start. A hop's end may fall further. A single hop may be undone, so these aren't the activation energies of diffusion. Climbing-image nudged elastic bands (NEBs) ran towards the likeliest neighbouring minima. A saddle was sought at each hump, and any that converged was relaxed down both sides, until saddles, or NEBs with no hump, joined the two ends, or a few rounds had run. The lowest hops found are given, with each sort of end in turn. Rates are from harmonic transition-state theory with quantum modes and no thermal expansion, times Skodje and Truhlar's tunnelling factor for a parabolic barrier. A prefactor is one saddle's rate divided by exp(−barrier/kT), so it includes the zero-point energy, which the barrier leaves out. Every method's rate has r²SCAN's prefactor, in which any other mode within 15 cm⁻¹ of zero counts as 15. The modes are the whole cell's, at the lower cutoff. Structures and charges are r²SCAN's. A way that was still unjoined after a few rounds of NEBs was dropped, unless those put it under every joined hop, in which case more were run. In, Ga and Zn count as bonded to O, F or N within 2.65, 2.35 and 2.5 Å, and to Cl within 0.35 more. Two anions are bonded within 2.1 Å, or 2.3 with Cl. A metal's count of O leaves out an added O₂. Its bond to O is broken or made if it passes that length by 0.15 Å on both sides.", "film's_making": "The film is modelled by 8 cubic, periodic and stoichiometric cells of 168 atoms, with no surface and no hydrogen of their own. A learned potential cooled each from a melt, at 10 K/ps from 1,900 to 700 K, at no pressure. r²SCAN relaxed the cells to zero pressure, though a cube keeps a shear stress of about 1 GPa, and aged them: it put a vacancy (neutral, and +2) or a proton at each O, or a hydride beside each metal atom, relaxed, undid that and relaxed again, and kept any form that was over 0.04 eV lower with no O–O or metal–metal bond. A wider search can still find lower ones. A sputtered or ALD film isn't made so, and its structure may differ.", "known_errors": "At 14 sites of seven such defects in two compositions, r²SCAN's search was repeated with about twice the starts and paths. Two, of F and Cl in an O's place, found lower starts and hadn't ended. Of the others' 14 lowest barriers, eight stayed within 0.05 eV, and six fell, by 3 to 23%, so a lower hop is often missed. Converged again in cells four times as large, in r²SCAN at the lower cutoff, 13 barriers moved by 0.06 eV (root mean square; 4% of their mean), and one of them by about 20%. Another, which moves 26 atoms, didn't converge there. At the same structures, 94 r²SCAN barriers, none of them O₂'s, differed in VASP by 0.05 eV (root mean square; 4% of their mean), and the oxide ion's by 9%. Against the RPA at the same structures, 131 barriers of F, Cl, N₂ and the oxide ion differed by 8% in r²SCAN, 4% in HSE06, 5% in DD-PBE0 and 14% in HISS (root mean squares, over their mean of 1.3 eV). But 31 of a peroxide were on average 5% under the RPA's in r²SCAN, and 28% over it in HSE06, 33% in DD-PBE0 and 55% in HISS. These defects' prefactors weren't tested, and nor was the harmonic approximation.", "lab_check": "We know of no measured barrier or rate that is surely this defect's, so these values are unchecked.", "cell": {"atoms": "In12 Ga36 Zn24 O96", "side_Å": 12.84, "film's_density_g/cm³": 5.48}, "site": "cell 8, site 142, an O that was chosen at random, apart from its cell's others", "charges": [{"charge": "−2", "start": {"it_is": "an oxide ion", "its_anions": [{"atom": "O", "its_metals_(and_how_many_O_each_has)": "Zn at 1.84 Å (4 O), Ga at 1.87 Å (5 O), In at 2.16 Å (6 O)", "Bader_charge_e": -1.29}]}, "other_charges'_lowest_forms,_with_electrons_at_the_conduction_edge": {"0": {"away_Å": 5.4, "over_this_start,_with_that_move_but_no_barrier_eV": {"r²SCAN": 2.64, "HSE06": 2.97, "DD-PBE0": 3.95, "HISS": 3.84, "HSE06, relaxed": 3.02}}, "−1": {"away_Å": 0.1, "over_this_start,_with_that_move_but_no_barrier_eV": {"HSE06, relaxed": 2.14}}}, "search": "43 relaxations at neighbouring places, 30 NEBs and 29 saddles, some of which may be the same", "hops": [{"hop": "the spare oxide ion moves on", "the_spare's_place_moves,_whichever_O_takes_it,_by_Å": 4.05, "saddles_on_the_way": 4, "film's_change": {"furthest_move": "O by 2.69 Å", "move_over_0.5_Å": "12 O, 1 Zn, 1 Ga and 1 In", "bonds_broken": "1 In–O, 3 Ga–O and 5 Zn–O", "bonds_made": "2 In–O, 3 Ga–O and 6 Zn–O"}, "saddle": {"its_unstable_mode_moves_most": "O", "moving_O's_metals": "Zn at 1.89 Å (4 O), In at 2.10 Å (6 O)", "atoms_within_3.5_Å_of_the_moving_O_xyz": "O 0.00 0.00 0.00; Zn -0.22 -1.06 1.55; In -1.64 1.28 0.31; Ga -0.59 -0.22 -2.37; O -2.21 -0.12 -1.41; O 0.72 1.08 -2.39; O -0.18 2.08 1.78; Ga 1.59 1.81 1.66; Zn 0.81 2.66 -1.25; O 1.27 -2.43 1.36; O 2.13 0.18 2.28; O -1.40 -2.73 0.81; O -1.40 2.66 -1.30; Ga 2.72 -1.33 1.33; O -3.04 0.30 1.57; O 2.35 2.50 0.11; In -2.64 -2.06 -0.82", "imaginary_wavenumber_cm⁻¹": 84}, "end": {"it_is": "an oxide ion", "its_anions": [{"atom": "O", "its_metals_(and_how_many_O_each_has)": "Ga at 1.86 Å (4 O), Ga at 2.03 Å (5 O), In at 2.17 Å (6 O)", "Bader_charge_e": -1.31}]}, "end_over_the_start_eV": {"r²SCAN": 1.06, "HSE06": 1.09, "DD-PBE0": 1.15, "HISS": 1.28}, "barrier_eV": {"r²SCAN": 1.27, "HSE06": 1.3, "DD-PBE0": 1.37, "HISS": 1.52, "HSE06, relaxed": 1.29}, "barrier's_range_across_methods": {"eV": 0.25, "percent_of_their_mean": 18}, "zero-point_change_eV": -0.09, "other_saddles_that_slow_it": [{"over_r²SCAN's_highest_eV": {"r²SCAN": -0.03, "HSE06": -0.04, "DD-PBE0": -0.05, "HISS": -0.05}, "imaginary_wavenumber_cm⁻¹": 57, "zero-point_change_eV": -0.1, "prefactor_THz": {"100 °C": 150.0, "250 °C": 97.0, "400 °C": 81.0}}], "rates": {"100 °C": {"prefactor_THz": 120.0, "log10_of_the_rate_per_second": {"r²SCAN": -3.2, "HSE06": -3.6, "DD-PBE0": -4.5, "HISS": -6.5, "HSE06, relaxed": -3.5}, "range_in_decades": 3.3}, "250 °C": {"prefactor_THz": 82.0, "log10_of_the_rate_per_second": {"r²SCAN": 1.5, "HSE06": 1.2, "DD-PBE0": 0.6, "HISS": -0.8, "HSE06, relaxed": 1.3}, "range_in_decades": 2.3}, "400 °C": {"prefactor_THz": 70.0, "log10_of_the_rate_per_second": {"r²SCAN": 4.1, "HSE06": 3.9, "DD-PBE0": 3.4, "HISS": 2.3, "HSE06, relaxed": 4.0}, "range_in_decades": 1.8}}, "notes": ["At the end, relaxing in HSE06 led to another structure, with a move of 0.6 Å, so that has no value.", "Its rates count the other saddle given too, while the barrier and the prefactor beside them are those of r²SCAN's highest alone. A height over it is from single points at both saddles, as the search left them, with spin tested only at a narrow gap. Relaxed HSE06 takes HSE06's.", "Much of the cell rearranges on the way, so its barrier and prefactor may depend strongly on the cell's size."]}, {"hop": "the spare oxide ion moves on", "the_spare's_place_moves,_whichever_O_takes_it,_by_Å": 3.08, "saddles_on_the_way": 1, "film's_change": {"furthest_move": "O by 1.98 Å", "move_over_0.5_Å": "4 O, 1 Zn and 1 Ga", "bonds_broken": "1 In–O, 2 Ga–O and 1 Zn–O", "bonds_made": "1 In–O, 1 Ga–O and 2 Zn–O"}, "saddle": {"its_unstable_mode_moves_most": "O", "moving_O's_metals": "Zn at 1.85 Å (4 O), Ga at 1.88 Å (5 O), Zn at 2.42 Å (5 O), In at 2.43 Å (7 O)", "atoms_within_3.5_Å_of_the_moving_O_xyz": "O 0.00 0.00 0.00; Zn -1.28 -0.14 -1.33; Ga -0.07 -0.85 1.68; Zn 1.74 -1.64 -0.39; O 1.88 -0.69 1.37; In 2.04 1.31 0.20; O -2.00 -0.86 1.77; O 1.38 -1.15 -2.29; O 0.34 0.37 3.12; O 2.00 1.52 -1.93; O -1.32 1.46 -2.51; O 0.76 2.98 0.93; O -1.30 -1.84 -2.31; O -2.21 2.13 1.30", "imaginary_wavenumber_cm⁻¹": 65}, "end": {"it_is": "an oxide ion", "its_anions": [{"atom": "O", "its_metals_(and_how_many_O_each_has)": "Ga at 1.92 Å (5 O), Zn at 1.95 Å (4 O), Ga at 2.01 Å (5 O), In at 2.50 Å (6 O)", "Bader_charge_e": -1.31}]}, "end_over_the_start_eV": {"r²SCAN": 1.13, "HSE06": 1.12, "DD-PBE0": 1.14, "HISS": 1.22, "HSE06, relaxed": 1.1}, "barrier_eV": {"r²SCAN": 1.3, "HSE06": 1.27, "DD-PBE0": 1.27, "HISS": 1.3, "HSE06, relaxed": 1.26}, "barrier's_range_across_methods": {"eV": 0.04, "percent_of_their_mean": 3}, "zero-point_change_eV": -0.01, "rates": {"100 °C": {"prefactor_THz": 5.9, "log10_of_the_rate_per_second": {"r²SCAN": -4.8, "HSE06": -4.3, "DD-PBE0": -4.4, "HISS": -4.8, "HSE06, relaxed": -4.3}, "range_in_decades": 0.5}, "250 °C": {"prefactor_THz": 5.9, "log10_of_the_rate_per_second": {"r²SCAN": 0.2, "HSE06": 0.6, "DD-PBE0": 0.6, "HISS": 0.3, "HSE06, relaxed": 0.6}, "range_in_decades": 0.4}, "400 °C": {"prefactor_THz": 5.9, "log10_of_the_rate_per_second": {"r²SCAN": 3.0, "HSE06": 3.3, "DD-PBE0": 3.3, "HISS": 3.0, "HSE06, relaxed": 3.3}, "range_in_decades": 0.3}}}], "barriers_of_the_other_hops_that_were_found,_in_r²SCAN_at_the_lower_cutoff_eV": [1.36, 1.51, 1.62, 1.95, 2.27], "notes": ["While its hops were searched, it settled 0.45 eV under the first search's lowest form, in r²SCAN, and they start from there."]}, {"charge": "0", "start": {"it_is": "a peroxide ion", "bonds": ["O–O at 1.475 Å"], "its_anions": [{"atom": "O", "its_metals_(and_how_many_O_each_has)": "Ga at 1.89 Å (4 O), In at 2.13 Å (6 O)", "Bader_charge_e": -0.74}, {"atom": "O", "its_metals_(and_how_many_O_each_has)": "Ga at 1.93 Å (5 O), In at 2.55 Å (6 O)", "Bader_charge_e": -0.64}]}, "other_charges'_lowest_forms,_with_electrons_at_the_conduction_edge": {"−1": {"away_Å": 5.5, "over_this_start,_with_that_move_but_no_barrier_eV": {"HSE06, relaxed": -0.87}}, "−2": {"away_Å": 5.4, "over_this_start,_with_that_move_but_no_barrier_eV": {"r²SCAN": -2.64, "HSE06": -2.97, "DD-PBE0": -3.95, "HISS": -3.84, "HSE06, relaxed": -3.02}}}, "search": "36 relaxations at neighbouring places, 15 NEBs and 18 saddles, some of which may be the same", "hops": [{"hop": "the O–O bond passes to another pair of O", "saddles_on_the_way": 1, "film's_change": {"furthest_move": "O by 1.32 Å", "move_over_0.5_Å": "2 O", "bonds_broken": "1 Ga–O and 3 Zn–O", "bonds_made": "1 Ga–O and 1 Zn–O"}, "saddle": {"its_unstable_mode_moves_most": "O", "bonds": ["O–O at 1.985 Å", "O–O at 1.814 Å"], "its_anions": [{"atom": "O", "its_metals_(and_how_many_O_each_has)": "Ga at 1.82 Å (4 O), In at 2.05 Å (6 O)", "Bader_charge_e": -1.08}, {"atom": "O", "its_metals_(and_how_many_O_each_has)": "Ga at 1.79 Å (4 O), In at 2.14 Å (6 O), Ga at 2.29 Å (5 O)", "Bader_charge_e": -1.02}, {"atom": "O", "its_metals_(and_how_many_O_each_has)": "Ga at 1.86 Å (5 O), In at 2.56 Å (6 O)", "Bader_charge_e": -0.59}], "moving_O's_metals": "Ga at 1.86 Å (5 O), In at 2.56 Å (6 O)", "atoms_within_3.5_Å_of_the_moving_O_xyz": "O 0.00 0.00 0.00; O 0.93 1.44 0.59; Ga 0.16 -0.32 1.83; O -1.16 -1.57 -0.38; In 2.14 -1.32 -0.46; O -1.16 1.06 -2.18; O 1.64 -1.38 1.66; O -1.82 2.15 0.93; Ga -2.18 1.90 -0.85; Ga 2.22 2.00 -0.53; O -1.35 -1.20 2.51; In -2.16 -0.96 -2.06; Ga -2.00 -2.22 1.10; O 0.15 1.01 3.13; O 1.50 -1.60 -2.52; O 3.18 0.50 -0.97; In 0.02 2.81 1.96", "imaginary_wavenumber_cm⁻¹": 339}, "end": {"it_is": "a peroxide ion", "bonds": ["O–O at 1.458 Å"], "its_anions": [{"atom": "O", "its_metals_(and_how_many_O_each_has)": "Ga at 1.90 Å (5 O), In at 2.42 Å (6 O)", "Bader_charge_e": -0.65}, {"atom": "O", "its_metals_(and_how_many_O_each_has)": "Ga at 1.82 Å (4 O), In at 2.19 Å (6 O)", "Bader_charge_e": -0.73}]}, "end_over_the_start_eV": {"r²SCAN": 0.29, "HSE06": 0.24, "DD-PBE0": 0.22, "HISS": 0.11, "HSE06, relaxed": 0.25}, "barrier_eV": {"r²SCAN": 0.9, "HSE06": 1.23, "DD-PBE0": 1.32, "HISS": 1.49, "HSE06, relaxed": 1.24}, "barrier's_range_across_methods": {"eV": 0.59, "percent_of_their_mean": 47}, "zero-point_change_eV": -0.03, "rates": {"100 °C": {"prefactor_THz": 25.0, "log10_of_the_rate_per_second": {"r²SCAN": 1.2, "HSE06": -3.3, "DD-PBE0": -4.4, "HISS": -6.7, "HSE06, relaxed": -3.4}, "range_in_decades": 7.9}, "250 °C": {"prefactor_THz": 22.0, "log10_of_the_rate_per_second": {"r²SCAN": 4.7, "HSE06": 1.4, "DD-PBE0": 0.6, "HISS": -1.0, "HSE06, relaxed": 1.4}, "range_in_decades": 5.6}, "400 °C": {"prefactor_THz": 20.0, "log10_of_the_rate_per_second": {"r²SCAN": 6.6, "HSE06": 4.1, "DD-PBE0": 3.4, "HISS": 2.2, "HSE06, relaxed": 4.0}, "range_in_decades": 4.4}}}], "barriers_of_the_other_hops_that_were_found,_in_r²SCAN_at_the_lower_cutoff_eV": [1.02, 1.12, 1.16, 1.23, 1.4, 1.43, 1.77], "notes": ["r²SCAN's search also met a minimum 0.33 eV under the start, with the defect 3.1 Å away and 5 of the atoms moved by over 0.5 Å.", "In r²SCAN, HSE06, DD-PBE0, HISS and relaxed HSE06, another charge's lowest form lies under the top of every hop that was found, so it may sooner change its charge in a film that has free electrons. Doing so in place may take more."]}], "note_on_the_runs": "A run of rough relaxations has up to four, with the time of all and the steps of the longest.", "run_times": ["rough r²SCAN relaxations of a search, in our DFT code, 21 runs (169 atoms): 252 to 1,807 s each on 4 vCPUs (AMD EPYC, Intel Xeon).", "rough r²SCAN bands, with their saddles and descents, in our DFT code, 45 runs (169 atoms): 155 to 3,040 s each on 4 vCPUs (AMD EPYC, Intel Xeon).", "r²SCAN saddle search and single point, in our DFT code, 3 runs (169 atoms): 303 to 440 s each on 8 vCPUs (AMD EPYC).", "single points in HSE06, DD-PBE0, HISS, with the search for lower states, in our DFT code, 6 runs (169 atoms): 38 to 86 s each on one H100.", "HSE06 saddle search and single point, in our DFT code, 3 runs (169 atoms): 27 to 38 s each on one H100.", "r²SCAN relaxation and single point, in our DFT code, 3 runs (169 atoms): 236 to 267 s each on 8 vCPUs (AMD EPYC, Intel Xeon).", "HSE06 relaxation and single point, in our DFT code, 3 runs (169 atoms): 24 to 28 s each on one H100.", "the whole cell's rough r²SCAN force constants, by finite differences, in our DFT code, 6 runs (169 atoms): 171 to 276 s each on one H100.", "single points in r²SCAN, HSE06, DD-PBE0, HISS, with the search for lower states, in our DFT code, 2 runs (169 atoms): 40 to 43 s each on one H100."]}